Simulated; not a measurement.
{"reaction": "WF6 + In(CH3)3 → W(CH3)F5 + In(CH3)2F", "what": "Exchange of ligands in the gas: F on W changes places with CH3 on the In of In(CH3)3.", "about": "One reaction of two uncharged molecules in the gas. The first is a precursor for atomic layer or chemical vapour deposition, a fragment of one or the product of its earlier exchanges, and the other a co-reactant, etchant, by-product or radical that it may meet. Such reactions run where doses overlap, and are only analogues of those on a surface. The reaction was listed by rule, so the same pair may react faster in another way, and its molecules may never have been made. Each is taken as a monomer, though some, such as BH3 and many of Al's, dimerise. Formulas show which atoms are joined, and no multiple bonds.", "method": {"program": "PySCF 2.15.1, in Gaussian basis sets with density fitting. Elements beyond Kr have scalar-relativistic core potentials, and lighter ones no relativity.", "search": "The learned potential OrbMol-v2 searched each molecule's shapes, conformers and spins. It sought the path from random guesses with the bonds half made, and by drawing the free molecules together, and followed each saddle down on both sides. Isomers of one complex are taken to interconvert freely.", "structures": "The lowest few forms of each molecule and the lowest path's saddles were relaxed in ωB97X-D3(BJ), in def2-TZVP with def2-SVP on C and H. So were that path's intermediates, and the reactants' complex and the deepest one where the potential binds them by over 34 kJ/mol, in one whole spin. That functional also gave the harmonic vibrations (by finite differences), the dipoles, the Mayer bond orders and the Hirshfeld charges, whose free atoms are spherical, spin-restricted Hartree–Fock ones. A structure that is marked as repeated is ωB97X-V's instead, as are its vibrations.", "energies": "Single points on those structures in def2-TZVPD, with no counterpoise correction. ωB97M-V is the main method, and each molecule has the spin that is lowest in it. Open shells are unrestricted, and so is a singlet saddle, pair's complex or molecule with a partly filled d shell, where ωB97X-D3(BJ) finds that lower. Those states were tested for stability only in that functional, from which the others start. The d⁰ molecules of Cr, Ru and Os were tested too, unless a doubt says otherwise, but are taken as open shells only where all four functionals prefer that by 8 kJ/mol or more, since exact exchange favours it. Other singlet molecules are restricted and untested. r²SCAN has no exact exchange, and usually puts barriers too low. Spin–orbit coupling is left out, but for the levels of free O, OH and halogen atoms, which are from separate first-order PBE0 runs in our DFT code.", "CCSD(T)": "On restricted Hartree–Fock orbitals with a frozen core, in def2-TZVPP, plus MP2's change on going to def2-QZVPP. It isn't extrapolated to a complete basis. Transition metals' outer s and p shells, and the d shells of Ga to Br and In to I, are correlated in these valence bases with no counterpoise correction, which overbinds their saddles and complexes (by up to 26 kJ/mol, or 39%, in a few tests in MP2).", "thermal_terms": "Ideal gases at 1 bar, of rigid rotors with unscaled harmonic vibrations, each in one conformer. The entropy of modes under about 100 cm⁻¹ is damped by Grimme's formula. All the methods share these terms.", "rates": "Transition-state theory from the free reactants over each saddle, with Eckart's tunnelling. That is in series with their meeting, as hard spheres 5 Å across, and with the products' parting, by detailed balance with such a meeting (or for a single product, with its falling apart at kT/h). They're forward rates, in the limit of high pressure, with any complex in a steady state. An error of 10 kJ/mol changes one eightfold at 300 °C. The shared entropies' error can be tenfold too, and isn't in the spread."}, "known_errors": ["Against measurements on small molecules, ωB97M-V missed three of our five marks. Its reaction enthalpies are off by 7 kJ/mol on average (8%) in 27 cases with no transition metal, which passed, and by 20 (24%) in 14 with one, which missed. Its 16 rates of abstraction are off threefold on average, which passed. Its 12 other rates are off twentyfold, and their changes between like cases by 106%, which missed. The worst are its only two of transition metals: Ti(NMe2)4 with NH3 is ten million times too slow, for no known reason, and Fe(CO)4 with H2, which changes spin, 20,000 times too fast. Its 20 activation energies are off by 7 kJ/mol (42%), which missed. In that order CCSD(T), which lacks that Ti case, is off by 6%, 16%, elevenfold, eightfold and 21%. Four more cases have no calculated rate. Nearly all the rates are of silanes and germanes, and none is of Mo, W, Ru, Rh or Ir, nor of an exchange between centres, a silylation, an addition to an oxo or a transfer of O.", "In 47 random cases with a rate, most of them small, a separate search from other random starts gave one over ten times higher in 1 (2%), by 300,000 times, and over ten times lower in 2.", "DFT refines only the potential's lowest saddle for a stage, unless that fails. "], "molecules": {"WF6": {"spin": "singlet", "reacting_bonds": ["W–F 1.84 Å, order 1.09"], "charges_e": ["W +0.99"], "dipole_D": 0.0, "symmetry_number": 24}, "In(CH3)3": {"spin": "singlet", "reacting_bonds": ["In–C 2.15 Å, order 1.03"], "charges_e": ["In +0.60"], "dipole_D": 0.01, "symmetry_number": 6}, "W(CH3)F5": {"spin": "singlet", "reacting_bonds": ["W–C 2.11 Å, order 1.09"], "charges_e": ["W +0.93"], "dipole_D": 1.99, "symmetry_number": 1}, "In(CH3)2F": {"spin": "singlet", "reacting_bonds": ["In–F 1.98 Å, order 0.78"], "charges_e": ["In +0.68"], "dipole_D": 3.74, "symmetry_number": 2}}, "reaction_enthalpy_at_298_K_kJ_mol": {"ωB97M-V": 52.4, "PW6B95-D3(BJ)": 48.2, "PBE0-D3(BJ)": 52.4, "r²SCAN-D4": 56.1, "CCSD(T)": 51.8, "range": "7.9 kJ/mol, 15% of their mean size", "signs": "agree"}, "of_which_zero_point_kJ_mol": 2.4, "reaction_entropy_at_298_K_J_mol_K": 20.4, "ωB97M-V_reaction_free_energy_at_1_bar_kJ_mol": {"100 °C": 44.8, "200 °C": 42.7, "300 °C": 40.7, "400 °C": 38.7}, "paths": [{"whole_spin": "singlet", "tries": 128, "path": "The lowest found. A lower one may exist.", "stages": [{"repeated": "So it was repeated in ωB97X-V, which gave any structure and vibrations here. ", "saddle_between": "the reactants' complex and the products' complex, by descents on the potential, whose saddle is like this one", "imaginary_mode_cm-1": "117i", "enthalpy_over_the_free_reactants_at_298_K_kJ_mol": {"ωB97M-V": 52.0, "PW6B95-D3(BJ)": 44.7, "PBE0-D3(BJ)": 53.9, "r²SCAN-D4": 40.2, "range": "13.7 kJ/mol, 29% of their mean size", "signs": "agree"}, "of_which_zero_point_kJ_mol": 6.6, "entropy_at_298_K_J_mol_K": -180.0, "parting": ["W–F 1.91 Å, order 0.82", "In–C 2.24 Å, order 0.72"], "forming": ["W–C 2.94 Å, order 0.34", "In–F 2.38 Å, order 0.11"], "charge_on_the_first_reactants_atoms_e": -0.02, "structure_Å": "W 0.00 0.00 0.00; F 0.99 -1.41 -0.63; F 0.07 1.63 0.99; F 0.40 -0.82 1.60; F -1.69 0.04 0.74; F 0.64 1.16 -1.28; F -1.08 -0.54 -1.39; In 2.34 2.07 1.58; C 2.18 1.66 3.67; H 1.21 2.04 4.05; H 2.21 0.58 3.85; H 2.98 2.15 4.24; C 2.59 3.83 0.40; H 3.66 4.03 0.23; H 2.15 4.71 0.88; H 2.12 3.69 -0.58; C 2.90 0.23 0.41; H 2.87 0.15 -0.68; H 3.95 0.56 0.62; H 2.83 -0.76 0.88"}], "lowest_complexes_found": [{"what": "the products' complex", "enthalpy_over_the_free_reactants_at_298_K_kJ_mol": {"ωB97M-V": -86.5, "PW6B95-D3(BJ)": -88.2, "PBE0-D3(BJ)": -72.3, "r²SCAN-D4": -82.1, "range": "15.9 kJ/mol, 19% of their mean size", "signs": "agree"}, "entropy_at_298_K_J_mol_K": -173.3, "parting": ["W–F 2.06 Å, order 0.54", "In–C 4.63 Å, order 0.00"], "forming": ["W–C 2.13 Å, order 1.07", "In–F 2.19 Å, order 0.28"], "other_bonds_between_the_two": ["F–In 2.22 Å, order 0.23"], "charge_on_the_first_reactants_atoms_e": -0.35}]}], "rates": {"°C": [100, 200, 300, 400], "log10_rate_constant_cm3_per_molecule_and_s": {"ωB97M-V": [-23.2, -21.5, -20.4, -19.6], "PW6B95-D3(BJ)": [-22.2, -20.7, -19.8, -19.1], "PBE0-D3(BJ)": [-23.4, -21.7, -20.6, -19.8], "r²SCAN-D4": [-21.5, -20.2, -19.3, -18.7], "range": [1.9, 1.5, 1.3, 1.1]}, "ωB97M-V_log10_chance_per_collision": [-13.5, -11.9, -10.9, -10.1], "ωB97M-V_limited_at_300_°C_by": "a saddle", "ωB97M-V_tunnelling_factor_at_the_highest_saddle": [1.0, 1.0, 1.0, 1.0]}, "run_times": ["search over shapes, conformers and spins, with the learned potential OrbMol-v2, 4 runs (7 to 13 atoms): 15 to 27 s each on 4 vCPUs (AMD EPYC, Intel Xeon).", "ωB97X-D3(BJ) relaxations and vibrations, and single points in four functionals, in PySCF, 2 runs (7 to 10 atoms): 278 to 525 s each on 8 vCPUs (AMD EPYC).", "ωB97X-D3(BJ) relaxations and vibrations, and single points in four functionals, in PySCF, 2 runs (10 to 13 atoms): 242 to 356 s each on 4 vCPUs (AMD EPYC, Intel Xeon).", "search for a reaction's path, with the learned potential OrbMol-v2, 2 runs (20 atoms): 1,254 to 1,278 s each on 16 vCPUs (AMD EPYC).", "ωB97X-D3(BJ) saddle search and vibrations, and single points in four functionals, in PySCF (20 atoms): 2,802 s on 16 vCPUs (Intel Xeon).", "ωB97X-V saddle search and vibrations, and single points in four functionals, in PySCF (20 atoms): 2,566 s on 32 vCPUs (AMD EPYC).", "ωB97X-D3(BJ) relaxation of a complex, its vibrations, and single points in four functionals, in PySCF (20 atoms): 1,610 s on 16 vCPUs (AMD EPYC).", "CCSD(T) in a triple-zeta basis, and MP2 in that and a quadruple-zeta one, in PySCF, 2 runs (7 to 10 atoms): 630 to 1,614 s each on 16 vCPUs (AMD EPYC).", "CCSD(T) in a triple-zeta basis, and MP2 in that and a quadruple-zeta one, in PySCF, 2 runs (10 to 13 atoms): 203 to 517 s each on 8 vCPUs (AMD EPYC)."]}